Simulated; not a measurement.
{"formula": "FrCo5Se8", "space_group": "C2/m", "property": "orbital make-up of the electronic states", "method": {"name": "r²SCAN, with Löwdin's projections of the states", "program": "our DFT code", "known_error": "In our tests on 61 crystals, our DFT code and VASP agreed within 0.05 eV on a centre and 1 point on a share nine times in ten, but another choice of orbitals often changes a share by 10 to 60% of itself, and typically moves a centre by 0.1 eV, or by 0.3 for an early metal's d and 0.7 for a metal's p."}, "notes": ["Our DFT code projects the states on free atoms' orbitals, made orthogonal by Löwdin's method, and our own script averages over energy, so counts and shares are approximate.", "A shell's centre is the mean energy of the middle 80% of its filled states, over all its element's atoms, and its marks are the means around their 10% and 90% points. Its count includes its share of the bonds, so a formally empty shell has one too.", "Energies are from the Fermi level, and states are counted down to −12 eV, or −17 for Se 4p. A shell may have gaps between its marks, so its centre is a mean and needn't be a level. Weight in a distant band can pull a mark far out, and the centre too.", "Densities of states are of both spins, and are converged to about 5%, except beside narrow peaks and in dips. Those at the Fermi level are averaged over about 0.1 eV, so beside a steep edge they take in its tail.", "The empty d shell of Fr isn't projected on, though those of Ca, Sr and Ba are. So the other atoms' figures take in part of that weight, and can read up to about a fifth higher than they would beside one of those three.", "The rest of the states lies in shells that aren't named, such as most elements' outer s, or in no orbital, as between the atoms. Most metals' empty p shells aren't projected on, so their neighbours' counts and shares take in part of that weight.", "These states are calculated without spin–orbit coupling, which would split Se 4p.", "The remaining notes are on the crystal's structure and ground state.", "Nearly all the compounds of Fr from which the hull is built are copies of like elements' compounds, so a missing competing phase is likelier than usual."], "caution": "The crystal's structure or ground state is in some doubt; see the notes after the results.", "values": {"filled_shells": {"Co 3d": {"electrons_per_atom": 7.7, "centre_eV": -1.95, "lower_mark_eV": -4.1, "upper_mark_eV": -0.9}, "Se 4p": {"electrons_per_atom": 4.5, "centre_eV": -3.81, "lower_mark_eV": -6.1, "upper_mark_eV": -1.1}}, "states_at_the_fermi_level_per_eV_per_atom": 0.083, "mean_states_per_eV_per_atom_in_ranges_from_the_fermi_level": {"−1.5 to 0 eV": 1.12, "−0.3 to 0 eV": 0.14, "0 to 0.3 eV": 0.2, "0 to 1.5 eV": 0.59}, "shares_at_the_fermi_level_percent": {"Co 3d": 61, "Se 4p": 33, "the rest": 6}, "states_at_the_fermi_level_per_eV_per_atom_of_its_element": {"Co 3d": 0.14, "Se 4p": 0.048}}, "structure": {"cell": {"a": 18.383, "b": 3.559, "c": 8.669, "beta": 105.2}, "sites": [["Fr", "2a", 0, 0, 0], ["Co", "2d", 0, 0.5, 0.5], ["Co", "4i", 0.1618, 0, 0.4885], ["Co", "4i", 0.2053, 0, 0.8257], ["Se", "4i", 0.0754, 0, 0.6425], ["Se", "4i", 0.2591, 0, 0.3436], ["Se", "4i", 0.3218, 0, 0.0179], ["Se", "4i", 0.4084, 0, 0.6508]], "relaxed_in": "r²SCAN", "starting_structure": "a guess, made by putting other elements into another crystal's structure, with its cell estimated from like compounds, by learned potentials and a fit to DFT's volumes"}, "ground_state": {"method": "r²SCAN", "program": "our DFT code", "energy_above_hull_meV_per_atom": 35, "magnetic_order": "none"}, "notes_on_the_results": {"notes": ["Within 1.5 eV of the Fermi level the density of states, per eV and atom and averaged over about 0.1 eV, is highest (2.78) at −1.40 eV. It stays above half of that from −1.63 to −0.98 eV, which reaches beyond those 1.5 eV. Within 1.5 eV of the Fermi level it is lowest (0.077) at −0.05 eV.", "The remaining notes are on the crystal's structure and ground state.", "The ground state's bands, in r²SCAN, touch or overlap only slightly, and that functional can close a real gap.", "Spin–orbit coupling takes the ground state's density of states at the Fermi level from 0.08 to 0.12 per eV per atom."]}, "run_times": {"this_property": ["Our DFT code, r²SCAN single point with density of states (14 atoms, 500 k-points, 2,888-point k-mesh for the density of states): 3.0 min on 16 vCPUs (Intel Xeon)."]}}